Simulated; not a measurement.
{"material": "P-3m1 Pr₂O₂Se(01-11) on P-4m2 AlInP₂(001) [zincblende (100)]", "family": "junctions of semiconductors and insulators", "design": {"substrate": "AlInP2", "film": "Pr2O2Se", "fit": 1}, "method": "One abrupt interface between two stoichiometric slabs in vacuum, at 0 K, with the film strained to the substrate. Indices are on the axes of each space group's standard setting. Each crystal was relaxed beforehand in r²SCAN+rVV10 in VASP. The learned potential PET-MAD ranked its faces and endings, and with D3 chose the arrangement, and but for magnetic metals and some other magnets set the film's thinning and inner displacements and each slab's far face, which DFT holds as they are. r²SCAN+rVV10 in our DFT code (PAW, 480 eV, dipole correction) relaxed up to 6 Å on each side of the interface, and the same atoms of each slab alone, for up to three pairs of endings. The values are those of the pair with the highest work of separation less the cost of its two cuts, which is the potential's less what the bare slabs gain in DFT. Band edges are those of the unstrained bulk crystals in HSE06, plus any spin–orbit shift from r²SCAN in VASP, lined up by the atoms' potentials in each slab's middle, and followed to the interface along any field there.", "check_against_measurements": {"summary": "The valence offsets were compared with published measurements on 103 pairs, whatever face was measured, and the conduction offsets on 40, many of them derived from measured gaps. They were 0.91 and 0.93 eV off (root mean square). Half of the valence offsets were within 0.38 eV, but 19 missed by over 1 eV, and the worst by 3.9 eV. Sorted afterwards, those with a face that is said to be made neutral by a partly filled plane, or with a warning of a field, did no better than predicting no change, and those with a gap of over 6 eV were about 1.2 eV off. The work and the dipole are unchecked. About a fifth of the library was added after this comparison: most of its magnets, ordered alloys and semimetals, every crystal of over 24 atoms, and those with Pr, Nd or a noble gas.", "properties": {"valence offset": {"bar": "missed, with a mean error in a change of 0.92 eV, against a bar of 0.35 and 1.76 for predicting no change", "least_change_taken_as_resolved": "0.95 eV"}, "conduction offset": {"bar": "missed, with a mean error in a change of 0.70 eV, against a bar of 0.35 and 1.42 for predicting no change", "least_change_taken_as_resolved": "0.95 eV"}}}, "warnings": ["Under this face, AlInP₂'s ordered cell has planes with unlike shares of In and Al, where a random alloy's are alike. So its bare levels and the values belong to this ordering and ending, and needn't be the alloy's.", "The 4f electrons of Pr are held in the core, as for a trivalent atom, by pslibrary's PAW files with an added f projector that was set by agreement with VASP.", "AlInP₂ is a small ordered cell, which stands for a crystal whose mixed atoms are usually disordered. Its gap and band edges may differ from a random one's by a few tenths of an eV.", "In real Pr₂O₂Se, 4f levels can lie inside this gap, which may then be narrower, and neither code has them.", "Nothing tests how far the two crystals would react in time, or whether this interface could be grown. Other faces, endings or oxygen contents can give very different values."], "caution": "Some of these results are doubtful; see the notes after them.", "substrate": {"formula": "AlInP2", "space_group": "P-4m2", "lattice_lengths_A": [4.0, 4.0, 5.688], "face": "(001)", "cells_in_the_ending": 2, "outer_planes_before_relaxing": "In, P₂ at 1.5 Å, Al₂ at 2.8 Å", "on_the_relaxed_bare_face": "each element's outermost atom lies at a depth of 0.0 Å for In, 0.3 Å for P and 1.7 Å for Al", "hse06_gap_eV": 2.19, "r2scan_rvv10_gap_without_spin_orbit_coupling_eV": 1.84, "spin_orbit_coupling_included": true, "bare_ionisation_energy_eV": 5.24, "bare_electron_affinity_eV": 3.05}, "film": {"formula": "Pr2O2Se", "space_group": "P-3m1", "lattice_lengths_A": [4.028, 4.028, 7.082], "face": "(01-11)", "cells_in_the_ending": 1, "outer_planes_before_relaxing": "O, Pr₂Se at 0.9 Å, O at 1.8 Å", "on_the_relaxed_bare_face": "each element's outermost atom lies at a depth of 0.0 Å for O, 0.5 Å for Se and 0.6 Å for Pr", "note": "The lattice lengths are the unstrained crystal's, and the bare levels the strained film's.", "hse06_gap_eV": 3.0, "r2scan_rvv10_gap_without_spin_orbit_coupling_eV": 2.47, "spin_orbit_coupling_included": true, "bare_ionisation_energy_eV": 5.22, "bare_electron_affinity_eV": 2.22}, "fit": "4 cells of Pr₂O₂Se(01-11) on 8 of AlInP₂(001), with [2-1-10] along [010], in 128.0 Å² and 248 atoms; the film is strained by +1.3% and −0.7% in the plane and +0.1% along its normal", "values": {"valence_offset_eV": -0.7, "conduction_offset_eV": 0.11, "work_of_separation_J_per_m2": 0.9, "shortest_distance_across_A": 2.17, "interface_dipole_eV": -0.72, "alignment": "between types I and II, as the two conduction edges are nearly level"}, "standard_errors": {}, "definitions": {"valence_offset_eV": "The film's valence edge less the substrate's.", "conduction_offset_eV": "The film's conduction edge less the substrate's.", "work_of_separation_J_per_m2": "The energy to part the interface into two relaxed slabs, with the film still strained.", "shortest_distance_across_A": "The shortest distance between an atom of the substrate and one of the film.", "interface_dipole_eV": "How far joining raises the film's levels against the substrate's, from where a common vacuum level puts them."}, "search": ["the learned potential PET-MAD, with D3's dispersion, relaxed 32 placings, and has a work of separation of 0.95 J/m² for this one", "AlInP₂(001) is made neutral by a partly filled outer plane, and ends, before relaxing and in 2 cells of its face, in In, P₂ at 1.5 Å, Al₂ at 2.8 Å", "Pr₂O₂Se ends, before relaxing and in one cell of its face, in O, Pr₂Se at 0.9 Å, O at 1.8 Å", "AlInP₂'s indices are on its ordered cell's axes, and its (001) is the (100) face of its parent zincblende", "the potential has no spin, and was given La in place of Pr"], "other_endings": [], "bonding": "shortest distance across 2.17 Å (O–In, the film's atom first); contacts within 1.17 times their covalent radii and 0.7 Å of both atoms' shortest: O–In 1.6 per nm² at 2.17 Å, Se–In 1.6 per nm² at 2.67 Å, Pr–P 6.3 per nm² at 3.24–3.41 Å", "structure": {"cell_A": [[0.0, 7.999, 0.0], [-15.998, 0.0, 0.0], [0.0, 0.0, 53.76]], "symbols": "In P P Al Al P P In In P P Al Al P P In In P P Al Al P P In In P P Al Al P P In In P P Al Al P P In In P P Al Al P P In In P P Al Al P P In In P P Al Al P P In In P P Al Al P P In In P P Al Al P P In In P P Al Al P P In In P P Al Al P P In In P P Al Al P P In In P P Al Al P P In In P P Al Al P P In In P P Al Al P P In O Pr Se Pr O O Pr Se Pr O O Pr Se Pr O O Pr Se Pr O O Pr Se Pr O O Pr Se Pr O O Pr Se Pr O O Pr Se Pr O O Pr Se Pr O O Pr Se Pr O O Pr Se Pr O O Pr Se Pr O O Pr Se Pr O O Pr Se Pr O O Pr Se Pr O O Pr Se Pr O O Pr Se Pr O O Pr Se Pr O O Pr Se Pr O O Pr Se Pr O O Pr Se Pr O O Pr Se Pr O O Pr Se Pr O O Pr Se Pr O", "substrate_atoms": 128, "positions_from_the_learned_potential_A": [[-8.0, 0.01, 6.98], [-8.0, 5.65, 7.28], [-8.0, 2.36, 7.28], [-6.0, 2.0, 8.64], [-6.0, 6.0, 8.64], [-5.98, 4.0, 9.96], [-10.01, 4.0, 9.96], [-8.0, 0.0, 11.5], [-8.0, 4.0, 11.5], [-8.0, 6.0, 13.05], [-8.0, 2.0, 13.05], [-6.0, 2.0, 14.35], [-6.0, 6.0, 14.35], [-6.0, 4.0, 15.64], [-10.0, 4.0, 15.64], [-8.0, 0.0, 17.19], [-8.0, 4.0, 17.19], [-8.0, 6.0, 18.74], [-8.0, 2.0, 18.74], [-6.0, 2.0, 20.03], [-6.0, 6.0, 20.03], [-6.0, 4.0, 21.33], [-10.0, 4.0, 21.33], [-8.01, 0.09, 22.9], [-8.01, 4.07, 22.85], [-8.06, 6.05, 24.39], [-7.99, 2.13, 24.42], [-5.96, 2.11, 25.69], [-6.08, 6.12, 25.67], [-5.68, 4.17, 26.99], [-10.29, 4.07, 27.18], [-7.94, 3.93, 27.77], [-12.0, 4.01, 6.98], [-12.0, 1.65, 7.28], [-12.0, 6.36, 7.28], [-10.0, 6.0, 8.64], [-10.0, 2.0, 8.64], [-9.98, 8.0, 9.96], [-14.01, 0.0, 9.96], [-12.0, 4.0, 11.5], [-12.0, 0.0, 11.5], [-12.0, 2.0, 13.05], [-12.0, 6.0, 13.05], [-10.0, 6.0, 14.35], [-10.0, 2.0, 14.35], [-10.0, 0.0, 15.64], [-14.0, 0.0, 15.64], [-12.0, 4.0, 17.19], [-12.0, 0.0, 17.19], [-12.0, 2.0, 18.74], [-12.0, 6.0, 18.74], [-10.0, 6.0, 20.03], [-10.0, 2.0, 20.03], [-10.0, 0.0, 21.33], [-14.0, 0.0, 21.33], [-11.99, 3.98, 22.9], [-11.99, 7.98, 22.87], [-12.0, 1.96, 24.44], [-11.95, 6.0, 24.43], [-9.98, 6.06, 25.81], [-9.98, 2.09, 25.76], [-9.65, 0.1, 27.13], [-14.37, 7.84, 27.0], [-12.04, 0.28, 27.42], [-0.0, 0.01, 6.98], [-0.0, 5.65, 7.28], [-0.0, 2.36, 7.28], [-14.0, 2.0, 8.64], [-14.0, 6.0, 8.64], [-13.98, 4.0, 9.96], [-2.02, 4.0, 9.96], [0.0, 0.0, 11.5], [0.0, 4.0, 11.5], [-0.0, 6.0, 13.05], [0.0, 2.0, 13.05], [-14.0, 2.0, 14.35], [-14.0, 6.0, 14.35], [-14.0, 4.0, 15.64], [-2.0, 4.0, 15.64], [0.0, 0.0, 17.19], [0.0, 4.0, 17.19], [-0.0, 6.0, 18.74], [0.0, 2.0, 18.74], [-14.0, 2.0, 20.03], [-14.0, 6.0, 20.03], [-14.0, 4.0, 21.33], [-2.0, 4.0, 21.33], [-0.01, 7.91, 22.9], [-0.01, 3.93, 22.85], [-15.99, 5.88, 24.42], [-0.06, 1.95, 24.39], [-14.09, 1.88, 25.67], [-13.96, 5.89, 25.69], [-13.68, 3.83, 26.99], [-2.29, 3.92, 27.18], [-15.94, 4.07, 27.77], [-4.0, 4.01, 6.98], [-4.0, 1.65, 7.28], [-4.0, 6.36, 7.28], [-2.0, 6.0, 8.64], [-2.0, 2.0, 8.64], [-1.98, 8.0, 9.96], [-6.02, 0.0, 9.96], [-4.0, 4.0, 11.5], [-4.0, 0.0, 11.5], [-4.0, 2.0, 13.05], [-4.0, 6.0, 13.05], [-2.0, 6.0, 14.35], [-2.0, 2.0, 14.35], [-2.0, 0.0, 15.64], [-6.0, 0.0, 15.64], [-4.0, 4.0, 17.19], [-4.0, 0.0, 17.19], [-4.0, 2.0, 18.74], [-4.0, 6.0, 18.74], [-2.0, 6.0, 20.03], [-2.0, 2.0, 20.03], [-2.0, 0.0, 21.33], [-6.0, 0.0, 21.33], [-3.99, 4.02, 22.9], [-3.99, 0.01, 22.87], [-3.95, 1.99, 24.43], [-4.0, 6.04, 24.44], [-1.98, 5.91, 25.76], [-1.98, 1.94, 25.81], [-1.65, 7.89, 27.14], [-6.37, 0.16, 27.0], [-4.04, 7.71, 27.42], [-11.06, 3.0, 46.78], [-9.98, 5.01, 46.23], [-15.52, 5.01, 46.26], [-13.17, 3.0, 45.84], [-12.13, 5.0, 45.05], [-9.47, 5.01, 43.87], [-8.37, 3.01, 43.1], [-14.0, 3.01, 42.92], [-11.61, 5.0, 42.75], [-10.52, 3.01, 41.99], [-7.89, 3.0, 40.69], [-14.79, 3.02, 39.91], [-12.42, 5.01, 39.77], [-10.05, 2.99, 39.63], [-8.96, 5.01, 38.86], [-14.33, 3.0, 37.56], [-13.23, 5.02, 36.78], [-10.86, 3.01, 36.64], [-8.49, 4.99, 36.5], [-15.39, 5.01, 35.72], [-12.79, 5.02, 34.4], [-11.69, 3.0, 33.62], [-9.33, 4.99, 33.46], [-14.93, 5.0, 33.35], [-13.84, 3.03, 32.54], [-11.18, 2.95, 31.26], [-10.26, 5.03, 30.51], [-7.8, 6.87, 30.29], [-13.32, 3.03, 30.14], [-12.43, 5.1, 29.88], [-3.06, 1.0, 46.78], [-1.98, 3.01, 46.23], [-7.52, 3.01, 46.26], [-5.17, 1.0, 45.84], [-4.13, 3.0, 45.05], [-1.47, 3.01, 43.87], [-0.37, 1.01, 43.1], [-6.0, 1.01, 42.92], [-3.61, 3.0, 42.75], [-2.52, 1.01, 41.99], [-15.89, 1.0, 40.69], [-6.8, 1.02, 39.91], [-4.42, 3.01, 39.77], [-2.05, 0.99, 39.63], [-0.96, 3.01, 38.86], [-6.33, 1.0, 37.56], [-5.23, 3.02, 36.78], [-2.86, 1.01, 36.64], [-0.49, 2.99, 36.5], [-7.39, 3.01, 35.72], [-4.79, 3.01, 34.4], [-3.7, 0.99, 33.65], [-1.33, 3.02, 33.47], [-6.93, 3.01, 33.35], [-5.89, 1.0, 32.58], [-3.22, 0.91, 31.33], [-2.26, 2.99, 30.51], [-15.82, 5.03, 30.26], [-5.47, 0.95, 30.24], [-4.44, 2.91, 29.88], [-11.06, 7.0, 46.78], [-9.98, 1.01, 46.23], [-15.52, 1.01, 46.26], [-13.17, 7.0, 45.84], [-12.13, 1.0, 45.05], [-9.47, 1.01, 43.87], [-8.37, 7.01, 43.1], [-14.0, 7.01, 42.92], [-11.61, 1.0, 42.75], [-10.52, 7.01, 41.99], [-7.89, 7.0, 40.69], [-14.79, 7.02, 39.91], [-12.42, 1.01, 39.77], [-10.05, 6.99, 39.63], [-8.96, 1.01, 38.86], [-14.33, 7.0, 37.56], [-13.23, 1.02, 36.78], [-10.86, 7.01, 36.64], [-8.49, 0.99, 36.5], [-15.39, 1.01, 35.72], [-12.79, 1.02, 34.4], [-11.7, 7.03, 33.65], [-9.3, 1.01, 33.45], [-14.96, 1.04, 33.32], [-13.89, 7.02, 32.57], [-11.22, 7.1, 31.33], [-10.1, 0.95, 30.44], [-7.82, 2.98, 30.26], [-13.47, 7.06, 30.25], [-12.25, 1.0, 29.45], [-3.06, 5.0, 46.78], [-1.98, 7.01, 46.23], [-7.52, 7.01, 46.26], [-5.17, 5.0, 45.84], [-4.13, 7.0, 45.05], [-1.47, 7.01, 43.87], [-0.37, 5.01, 43.1], [-6.0, 5.01, 42.92], [-3.61, 7.0, 42.75], [-2.52, 5.01, 41.99], [-15.89, 5.0, 40.69], [-6.8, 5.02, 39.91], [-4.42, 7.01, 39.77], [-2.05, 4.99, 39.63], [-0.96, 7.01, 38.86], [-6.33, 5.0, 37.56], [-5.23, 7.02, 36.78], [-2.86, 5.01, 36.64], [-0.49, 6.99, 36.5], [-7.39, 7.01, 35.72], [-4.79, 7.0, 34.4], [-3.69, 5.01, 33.62], [-1.3, 7.0, 33.45], [-6.96, 6.97, 33.32], [-5.84, 4.98, 32.54], [-3.18, 5.06, 31.26], [-2.1, 7.06, 30.44], [-15.8, 1.15, 30.28], [-5.33, 4.98, 30.14], [-4.25, 7.01, 29.46]], "relaxed_positions_A": [[-8.0, 0.01, 6.98], [-8.0, 5.65, 7.28], [-8.0, 2.36, 7.28], [-6.0, 2.0, 8.64], [-6.0, 6.0, 8.64], [-5.98, 4.0, 9.96], [-10.01, 4.0, 9.96], [-8.0, 0.0, 11.5], [-8.0, 4.0, 11.5], [-8.0, 6.0, 13.05], [-8.0, 2.0, 13.05], [-6.0, 2.0, 14.35], [-6.0, 6.0, 14.35], [-6.0, 4.0, 15.64], [-10.0, 4.0, 15.64], [-8.0, 0.0, 17.19], [-8.0, 4.0, 17.19], [-8.0, 6.0, 18.74], [-8.0, 2.0, 18.74], [-6.0, 2.0, 20.03], [-6.0, 6.0, 20.03], [-6.0, 4.0, 21.33], [-10.0, 4.0, 21.33], [-8.01, 0.1, 22.89], [-8.01, 4.08, 22.85], [-8.06, 6.07, 24.4], [-7.99, 2.14, 24.43], [-5.95, 2.14, 25.71], [-6.09, 6.15, 25.67], [-5.65, 4.22, 27.0], [-10.27, 4.1, 27.21], [-7.92, 4.02, 27.81], [-12.0, 4.01, 6.98], [-12.0, 1.65, 7.28], [-12.0, 6.36, 7.28], [-10.0, 6.0, 8.64], [-10.0, 2.0, 8.64], [-9.98, 8.0, 9.96], [-14.01, 0.0, 9.96], [-12.0, 4.0, 11.5], [-12.0, 0.0, 11.5], [-12.0, 2.0, 13.05], [-12.0, 6.0, 13.05], [-10.0, 6.0, 14.35], [-10.0, 2.0, 14.35], [-10.0, 0.0, 15.64], [-14.0, 0.0, 15.64], [-12.0, 4.0, 17.19], [-12.0, 0.0, 17.19], [-12.0, 2.0, 18.74], [-12.0, 6.0, 18.74], [-10.0, 6.0, 20.03], [-10.0, 2.0, 20.03], [-10.0, 0.0, 21.33], [-14.0, 0.0, 21.33], [-11.99, 3.98, 22.9], [-11.99, 7.98, 22.88], [-11.98, 1.96, 24.46], [-11.95, 5.99, 24.45], [-9.98, 6.08, 25.83], [-9.96, 2.1, 25.78], [-9.65, 0.13, 27.17], [-14.36, 7.8, 27.03], [-12.04, 0.32, 27.42], [-0.0, 0.01, 6.98], [-0.0, 5.65, 7.28], [-0.0, 2.36, 7.28], [-14.0, 2.0, 8.64], [-14.0, 6.0, 8.64], [-13.98, 4.0, 9.96], [-2.02, 4.0, 9.96], [0.0, 0.0, 11.5], [0.0, 4.0, 11.5], [0.0, 6.0, 13.05], [0.0, 2.0, 13.05], [-14.0, 2.0, 14.35], [-14.0, 6.0, 14.35], [-14.0, 4.0, 15.64], [-2.0, 4.0, 15.64], [0.0, 0.0, 17.19], [0.0, 4.0, 17.19], [0.0, 6.0, 18.74], [0.0, 2.0, 18.74], [-14.0, 2.0, 20.03], [-14.0, 6.0, 20.03], [-14.0, 4.0, 21.33], [-2.0, 4.0, 21.33], [-0.01, 7.9, 22.89], [-0.01, 3.92, 22.85], [-15.99, 5.86, 24.43], [-0.06, 1.93, 24.4], [-14.09, 1.85, 25.67], [-13.95, 5.86, 25.71], [-13.65, 3.78, 27.0], [-2.27, 3.9, 27.22], [-15.92, 3.98, 27.81], [-4.0, 4.01, 6.98], [-4.0, 1.65, 7.28], [-4.0, 6.36, 7.28], [-2.0, 6.0, 8.64], [-2.0, 2.0, 8.64], [-1.98, 8.0, 9.96], [-6.02, 0.0, 9.96], [-4.0, 4.0, 11.5], [-4.0, 0.0, 11.5], [-4.0, 2.0, 13.05], [-4.0, 6.0, 13.05], [-2.0, 6.0, 14.35], [-2.0, 2.0, 14.35], [-2.0, 0.0, 15.64], [-6.0, 0.0, 15.64], [-4.0, 4.0, 17.19], [-4.0, 0.0, 17.19], [-4.0, 2.0, 18.74], [-4.0, 6.0, 18.74], [-2.0, 6.0, 20.03], [-2.0, 2.0, 20.03], [-2.0, 0.0, 21.33], [-6.0, 0.0, 21.33], [-3.99, 4.02, 22.9], [-3.99, 0.02, 22.88], [-3.95, 2.01, 24.44], [-3.98, 6.04, 24.46], [-1.96, 5.9, 25.78], [-1.98, 1.92, 25.83], [-1.65, 7.87, 27.17], [-6.36, 0.2, 27.02], [-4.04, 7.68, 27.42], [-11.11, 3.0, 46.7], [-10.03, 5.0, 46.15], [-15.57, 5.0, 46.18], [-13.22, 3.0, 45.76], [-12.18, 5.0, 44.97], [-9.52, 5.0, 43.79], [-8.42, 3.01, 43.02], [-14.05, 3.01, 42.84], [-11.66, 5.0, 42.67], [-10.57, 3.0, 41.91], [-7.94, 3.0, 40.61], [-14.84, 3.02, 39.83], [-12.47, 5.0, 39.69], [-10.1, 2.99, 39.55], [-9.01, 5.0, 38.78], [-14.38, 3.0, 37.48], [-13.28, 5.02, 36.7], [-10.91, 3.0, 36.56], [-8.54, 4.99, 36.42], [-15.44, 5.0, 35.64], [-12.8, 5.02, 34.35], [-11.71, 3.0, 33.58], [-9.36, 4.99, 33.42], [-14.95, 5.01, 33.3], [-13.87, 3.03, 32.51], [-11.18, 2.95, 31.25], [-10.26, 5.02, 30.49], [-7.8, 6.85, 30.24], [-13.31, 3.05, 30.14], [-12.43, 5.11, 29.82], [-3.11, 1.0, 46.7], [-2.03, 3.0, 46.15], [-7.57, 3.0, 46.18], [-5.22, 1.0, 45.76], [-4.18, 3.0, 44.97], [-1.52, 3.0, 43.79], [-0.42, 1.01, 43.02], [-6.05, 1.01, 42.84], [-3.66, 3.0, 42.67], [-2.57, 1.0, 41.91], [-15.94, 1.0, 40.61], [-6.85, 1.02, 39.83], [-4.47, 3.0, 39.69], [-2.1, 0.99, 39.55], [-1.01, 3.0, 38.78], [-6.38, 1.0, 37.48], [-5.28, 3.02, 36.7], [-2.91, 1.0, 36.56], [-0.54, 2.99, 36.42], [-7.44, 3.0, 35.64], [-4.8, 3.0, 34.35], [-3.72, 0.98, 33.6], [-1.36, 3.02, 33.42], [-6.95, 3.0, 33.3], [-5.92, 0.98, 32.54], [-3.22, 0.91, 31.3], [-2.26, 2.99, 30.49], [-15.82, 5.05, 30.26], [-5.46, 0.93, 30.23], [-4.43, 2.9, 29.82], [-11.11, 7.0, 46.7], [-10.03, 1.0, 46.15], [-15.57, 1.0, 46.18], [-13.22, 7.0, 45.76], [-12.18, 1.0, 44.97], [-9.52, 1.0, 43.79], [-8.42, 7.01, 43.02], [-14.05, 7.01, 42.84], [-11.66, 1.0, 42.67], [-10.57, 7.0, 41.91], [-7.94, 6.99, 40.61], [-14.84, 7.02, 39.83], [-12.47, 1.0, 39.69], [-10.1, 6.99, 39.55], [-9.01, 1.0, 38.78], [-14.38, 6.99, 37.48], [-13.28, 1.02, 36.7], [-10.91, 7.0, 36.56], [-8.54, 0.99, 36.42], [-15.44, 1.0, 35.64], [-12.81, 1.02, 34.35], [-11.72, 7.03, 33.6], [-9.33, 1.01, 33.41], [-14.98, 1.04, 33.27], [-13.92, 7.03, 32.54], [-11.22, 7.1, 31.3], [-10.11, 0.95, 30.43], [-7.82, 2.96, 30.26], [-13.46, 7.08, 30.23], [-12.26, 1.02, 29.46], [-3.11, 5.0, 46.7], [-2.03, 7.0, 46.15], [-7.57, 7.0, 46.18], [-5.22, 5.0, 45.76], [-4.18, 7.0, 44.97], [-1.52, 7.0, 43.79], [-0.42, 5.01, 43.02], [-6.05, 5.01, 42.84], [-3.66, 7.0, 42.67], [-2.57, 5.0, 41.91], [-15.94, 5.0, 40.61], [-6.85, 5.02, 39.83], [-4.47, 7.0, 39.69], [-2.1, 4.99, 39.55], [-1.01, 7.0, 38.78], [-6.38, 5.0, 37.48], [-5.28, 7.02, 36.7], [-2.91, 5.0, 36.56], [-0.54, 6.99, 36.42], [-7.44, 7.0, 35.64], [-4.81, 6.99, 34.35], [-3.71, 5.01, 33.58], [-1.33, 7.0, 33.41], [-6.98, 6.96, 33.27], [-5.87, 4.98, 32.51], [-3.18, 5.06, 31.25], [-2.11, 7.06, 30.43], [-15.8, 1.16, 30.23], [-5.31, 4.96, 30.14], [-4.26, 6.99, 29.46]], "largest_force_eV_per_A": 0.026}, "notes_on_the_results": {"warnings": ["AlInP₂'s bare levels, and so the dipole, are those of its partly filled plane, and may be far from a real surface's. So may the line-up, where the crystals hardly bond."]}, "run_times": ["structure search with the learned potential PET-MAD and D3 (248 atoms): 385 s on 16 vCPUs (AMD EPYC).", "r²SCAN+rVV10 potentials and edges of a bulk crystal in our DFT code, 2 runs (4 to 5 atoms): 5 to 7 s each on 16 vCPUs (AMD EPYC).", "HSE06 band edges of a bulk crystal in our DFT code (4 atoms): 7 s on 16 vCPUs (AMD EPYC).", "HSE06 band edges of a bulk crystal in our DFT code (5 atoms): 22 s on 16 vCPUs (AMD EPYC).", "r²SCAN+rVV10 relaxation of a slab in our DFT code, 3 runs (120 to 248 atoms): 208 to 1,499 s each on 16 vCPUs (AMD EPYC, Intel Xeon).", "r²SCAN+rVV10 single point of a slab in our DFT code (248 atoms): 322 s on 60 vCPUs (Intel Xeon).", "r²SCAN+rVV10 single point of a slab in our DFT code, 2 runs (120 to 128 atoms): 153 to 210 s each on 16 vCPUs (Intel Xeon)."]}